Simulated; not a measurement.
{"series": "Reactions of Ir(CH2CHCH2)(CO)3 in the gas: oxidative addition", "what_changes": "the other molecule", "about": "These values are gathered from the members' own records, and the series may have further members that aren't given here. A pair of members is compared in the methods that have both. The methods disagree on it if two put it in opposite orders, each by more than any stated margin, and it's otherwise too close to tell if one is within that margin. Signs are counted likewise. A percentage is null where the mean size is within the margin. Agreement between methods doesn't show that they're right.", "quantities": [{"quantity": "the reaction's enthalpy at 298 K, in kJ/mol", "methods_and_checks": ["Single points in def2-TZVPD in PySCF, on ωB97X-D3(BJ) structures (or in a few cases ωB97X-V's) that the learned potential OrbMol-v2 proposed, with harmonic thermal terms. Each is one reaction of free molecules in the gas, which was listed by rule, and the pair may react faster in another way. Against measurements on small molecules, ωB97M-V missed three of our five marks. Its reaction enthalpies are off by 7 kJ/mol on average (8%) in 27 cases with no transition metal, which passed, and by 20 (24%) in 14 with one, which missed. Its 16 rates of abstraction are off threefold on average, which passed. Its 12 other rates are off twentyfold, and their changes between like cases by 106%, which missed. The worst are its only two of transition metals: Ti(NMe2)4 with NH3 is ten million times too slow, for no known reason, and Fe(CO)4 with H2, which changes spin, 20,000 times too fast. Its 20 activation energies are off by 7 kJ/mol (42%), which missed. In that order CCSD(T), which lacks that Ti case, is off by 6%, 16%, elevenfold, eightfold and 21%. Four more cases have no calculated rate. Nearly all the rates are of silanes and germanes, and none is of Mo, W, Ru, Rh or Ir, nor of an exchange between centres, a silylation, an addition to an oxo or a transfer of O."], "members": [{"member": "Ir(CH2CHCH2)(CO)3 + CH3CH2I → Ir(CH2CHCH2)(C2H5)I(CO)3", "note": "Its own record has doubts.", "ωB97M-V": -50.0, "PW6B95-D3(BJ)": -38.4, "PBE0-D3(BJ)": -38.4, "r²SCAN-D4": -36.4}, {"member": "Ir(CH2CHCH2)(CO)3 + CH3OH → IrH(CH2CHCH2)(CH3O)(CO)3", "note": "Its own record has doubts.", "ωB97M-V": 57.6, "PW6B95-D3(BJ)": 69.6, "PBE0-D3(BJ)": 72.0, "r²SCAN-D4": 55.3}, {"member": "Ir(CH2CHCH2)(CO)3 + CH4 → IrH(CH2CHCH2)(CH3)(CO)3", "note": "Its own record has doubts.", "ωB97M-V": 64.0, "PW6B95-D3(BJ)": 80.4, "PBE0-D3(BJ)": 74.2, "r²SCAN-D4": 72.7}, {"member": "Ir(CH2CHCH2)(CO)3 + H2 → IrH2(CH2CHCH2)(CO)3", "note": "Its own record has doubts.", "ωB97M-V": -17.4, "PW6B95-D3(BJ)": 0.0, "PBE0-D3(BJ)": -7.6, "r²SCAN-D4": -5.8}, {"member": "Ir(CH2CHCH2)(CO)3 + H2O → IrH(CH2CHCH2)(OH)(CO)3", "note": "Its own record has doubts.", "ωB97M-V": 64.8, "PW6B95-D3(BJ)": 76.8, "PBE0-D3(BJ)": 79.5, "r²SCAN-D4": 64.4}, {"member": "Ir(CH2CHCH2)(CO)3 + HCl → IrH(CH2CHCH2)Cl(CO)3", "note": "Its own record has doubts.", "ωB97M-V": -30.4, "PW6B95-D3(BJ)": -16.6, "PBE0-D3(BJ)": -16.0, "r²SCAN-D4": -18.2}, {"member": "Ir(CH2CHCH2)(CO)3 + HI → IrH(CH2CHCH2)I(CO)3", "note": "Its own record has doubts.", "ωB97M-V": -73.4, "PW6B95-D3(BJ)": -62.6, "PBE0-D3(BJ)": -64.0, "r²SCAN-D4": -58.6}, {"member": "Ir(CH2CHCH2)(CO)3 + N2H4 → Ir(CH2CHCH2)(NH2)2(CO)3", "note": "Its own record has doubts.", "ωB97M-V": -23.6, "PW6B95-D3(BJ)": -15.6, "PBE0-D3(BJ)": -12.9, "r²SCAN-D4": -37.3}, {"member": "Ir(CH2CHCH2)(CO)3 + NH3 → IrH(CH2CHCH2)(NH2)(CO)3", "note": "Its own record has doubts.", "ωB97M-V": 78.9, "PW6B95-D3(BJ)": 92.2, "PBE0-D3(BJ)": 90.7, "r²SCAN-D4": 81.9}, {"member": "Ir(CH2CHCH2)(CO)3 + Si2H6 → Ir(CH2CHCH2)(SiH3)2(CO)3", "note": "Its own record has doubts.", "ωB97M-V": -91.1, "PW6B95-D3(BJ)": -70.8, "PBE0-D3(BJ)": -73.6, "r²SCAN-D4": -63.9}, {"member": "Ir(CH2CHCH2)(CO)3 + SiH2Cl2 → Ir(CH2CHCH2)(SiH2Cl)Cl(CO)3", "note": "Its own record has doubts.", "ωB97M-V": 10.0, "PW6B95-D3(BJ)": 21.6, "PBE0-D3(BJ)": 20.9, "r²SCAN-D4": 27.6}, {"member": "Ir(CH2CHCH2)(CO)3 + SiH2Cl2 → IrH(CH2CHCH2)(SiHCl2)(CO)3", "note": "Its own record has doubts.", "ωB97M-V": -69.9, "PW6B95-D3(BJ)": -51.4, "PBE0-D3(BJ)": -58.1, "r²SCAN-D4": -49.2}, {"member": "Ir(CH2CHCH2)(CO)3 + SiH4 → IrH(CH2CHCH2)(SiH3)(CO)3", "note": "Its own record has doubts.", "ωB97M-V": -46.3, "PW6B95-D3(BJ)": -29.9, "PBE0-D3(BJ)": -38.5, "r²SCAN-D4": -32.9}], "agreement": {"margin": 4.0, "all methods": {"on_each_member's_sign": {"agree": 12, "disagree": 0, "too_close_to_tell": 1}, "on_each_pair's_order": {"agree": 71, "disagree": 3, "too_close_to_tell": 4}}, "PW6B95-D3(BJ) against ωB97M-V": {"on_each_member's_sign": {"agree": 12, "disagree": 0, "too_close_to_tell": 1}, "on_each_pair's_order": {"agree": 74, "disagree": 0, "too_close_to_tell": 4}, "mean_difference": 14.0, "mean_absolute_difference_as_percent_of_the_mean_size": 26.9, "mean_absolute_difference_in_changes_between_members_as_percent_of_their_mean_size": 6.0}, "PBE0-D3(BJ) against ωB97M-V": {"on_each_member's_sign": {"agree": 13, "disagree": 0}, "on_each_pair's_order": {"agree": 73, "disagree": 0, "too_close_to_tell": 5}, "mean_difference": 11.9, "mean_absolute_difference_as_percent_of_the_mean_size": 22.9, "mean_absolute_difference_in_changes_between_members_as_percent_of_their_mean_size": 4.4}, "r²SCAN-D4 against ωB97M-V": {"on_each_member's_sign": {"agree": 13, "disagree": 0}, "on_each_pair's_order": {"agree": 72, "disagree": 2, "too_close_to_tell": 4}, "mean_difference": 9.72, "mean_absolute_difference_as_percent_of_the_mean_size": 23.5, "mean_absolute_difference_in_changes_between_members_as_percent_of_their_mean_size": 17.8}}}, {"quantity": "the enthalpy of the fastest path's highest saddle over the free reactants at 298 K, in kJ/mol", "methods_and_checks": ["Single points in def2-TZVPD in PySCF, on ωB97X-D3(BJ) structures (or in a few cases ωB97X-V's) that the learned potential OrbMol-v2 proposed, with harmonic thermal terms. Each is one reaction of free molecules in the gas, which was listed by rule, and the pair may react faster in another way. Against measurements on small molecules, ωB97M-V missed three of our five marks. Its reaction enthalpies are off by 7 kJ/mol on average (8%) in 27 cases with no transition metal, which passed, and by 20 (24%) in 14 with one, which missed. Its 16 rates of abstraction are off threefold on average, which passed. Its 12 other rates are off twentyfold, and their changes between like cases by 106%, which missed. The worst are its only two of transition metals: Ti(NMe2)4 with NH3 is ten million times too slow, for no known reason, and Fe(CO)4 with H2, which changes spin, 20,000 times too fast. Its 20 activation energies are off by 7 kJ/mol (42%), which missed. In that order CCSD(T), which lacks that Ti case, is off by 6%, 16%, elevenfold, eightfold and 21%. Four more cases have no calculated rate. Nearly all the rates are of silanes and germanes, and none is of Mo, W, Ru, Rh or Ir, nor of an exchange between centres, a silylation, an addition to an oxo or a transfer of O."], "members": [{"member": "Ir(CH2CHCH2)(CO)3 + CH3CH2I → Ir(CH2CHCH2)(C2H5)I(CO)3", "note": "Its own record has doubts.", "ωB97M-V": 173.3, "PW6B95-D3(BJ)": 157.4, "PBE0-D3(BJ)": 161.5, "r²SCAN-D4": 150.7}, {"member": "Ir(CH2CHCH2)(CO)3 + CH3OH → IrH(CH2CHCH2)(CH3O)(CO)3", "note": "Its own record has doubts.", "ωB97M-V": 189.9, "PW6B95-D3(BJ)": 195.8, "PBE0-D3(BJ)": 192.6, "r²SCAN-D4": 170.9}, {"member": "Ir(CH2CHCH2)(CO)3 + CH4 → IrH(CH2CHCH2)(CH3)(CO)3", "note": "Its own record has doubts.", "ωB97M-V": 158.6, "PW6B95-D3(BJ)": 170.9, "PBE0-D3(BJ)": 160.8, "r²SCAN-D4": 158.6}, {"member": "Ir(CH2CHCH2)(CO)3 + H2O → IrH(CH2CHCH2)(OH)(CO)3", "note": "Its own record has doubts.", "ωB97M-V": 187.4, "PW6B95-D3(BJ)": 192.4, "PBE0-D3(BJ)": 188.7, "r²SCAN-D4": 169.9}, {"member": "Ir(CH2CHCH2)(CO)3 + HCl → IrH(CH2CHCH2)Cl(CO)3", "note": "Its own record has doubts.", "ωB97M-V": 99.5, "PW6B95-D3(BJ)": 99.4, "PBE0-D3(BJ)": 95.0, "r²SCAN-D4": 85.4}, {"member": "Ir(CH2CHCH2)(CO)3 + HI → IrH(CH2CHCH2)I(CO)3", "note": "Its own record has doubts.", "ωB97M-V": 46.2, "PW6B95-D3(BJ)": 36.2, "PBE0-D3(BJ)": 33.1, "r²SCAN-D4": 27.1}, {"member": "Ir(CH2CHCH2)(CO)3 + N2H4 → Ir(CH2CHCH2)(NH2)2(CO)3", "note": "Its own record has doubts.", "ωB97M-V": 246.2, "PW6B95-D3(BJ)": 234.9, "PBE0-D3(BJ)": 252.6, "r²SCAN-D4": 221.1}, {"member": "Ir(CH2CHCH2)(CO)3 + NH3 → IrH(CH2CHCH2)(NH2)(CO)3", "note": "Its own record has doubts.", "ωB97M-V": 181.3, "PW6B95-D3(BJ)": 187.8, "PBE0-D3(BJ)": 181.9, "r²SCAN-D4": 170.6}, {"member": "Ir(CH2CHCH2)(CO)3 + Si2H6 → Ir(CH2CHCH2)(SiH3)2(CO)3", "note": "Its own record has doubts.", "ωB97M-V": 66.9, "PW6B95-D3(BJ)": 55.0, "PBE0-D3(BJ)": 59.5, "r²SCAN-D4": 60.8}, {"member": "Ir(CH2CHCH2)(CO)3 + SiH2Cl2 → Ir(CH2CHCH2)(SiH2Cl)Cl(CO)3", "note": "Its own record has doubts.", "ωB97M-V": 111.9, "PW6B95-D3(BJ)": 110.6, "PBE0-D3(BJ)": 111.7, "r²SCAN-D4": 112.9}], "agreement": {"margin": 4.0, "all methods": {"on_each_member's_sign": {"agree": 10, "disagree": 0}, "on_each_pair's_order": {"agree": 41, "disagree": 1, "too_close_to_tell": 3}}, "PW6B95-D3(BJ) against ωB97M-V": {"on_each_member's_sign": {"agree": 10, "disagree": 0}, "on_each_pair's_order": {"agree": 43, "disagree": 1, "too_close_to_tell": 1}, "mean_difference": -2.08, "mean_absolute_difference_as_percent_of_the_mean_size": 5.5, "mean_absolute_difference_in_changes_between_members_as_percent_of_their_mean_size": 15.5}, "PBE0-D3(BJ) against ωB97M-V": {"on_each_member's_sign": {"agree": 10, "disagree": 0}, "on_each_pair's_order": {"agree": 43, "disagree": 0, "too_close_to_tell": 2}, "mean_difference": -2.38, "mean_absolute_difference_as_percent_of_the_mean_size": 3.4, "mean_absolute_difference_in_changes_between_members_as_percent_of_their_mean_size": 10.3}, "r²SCAN-D4 against ωB97M-V": {"on_each_member's_sign": {"agree": 10, "disagree": 0}, "on_each_pair's_order": {"agree": 41, "disagree": 1, "too_close_to_tell": 3}, "mean_difference": -13.3, "mean_absolute_difference_as_percent_of_the_mean_size": 9.3, "mean_absolute_difference_in_changes_between_members_as_percent_of_their_mean_size": 14.6}}}]}